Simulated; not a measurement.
{"material": "P6₃/mmc K₃As(10-10) on P-4m2 InGaAs₂(100) [zincblende (110)]", "family": "junctions of semiconductors and insulators", "design": {"substrate": "InGaAs2", "film": "K3As", "fit": 1}, "method": "One abrupt interface between two stoichiometric slabs in vacuum, at 0 K, with the film strained to the substrate. Indices are on the axes of each space group's standard setting. Each crystal was relaxed beforehand in r²SCAN+rVV10 in VASP. The learned potential PET-MAD ranked its faces and endings, and with D3 chose the arrangement, and but for magnetic metals and some other magnets set the film's thinning and inner displacements and each slab's far face, which DFT holds as they are. r²SCAN+rVV10 in our DFT code (PAW, 480 eV, dipole correction) relaxed up to 6 Å on each side of the interface, and the same atoms of each slab alone, for up to three pairs of endings. The values are those of the pair with the highest work of separation less the cost of its two cuts, which is the potential's less what the bare slabs gain in DFT. Band edges are those of the unstrained bulk crystals in HSE06, plus any spin–orbit shift from r²SCAN in VASP, lined up by the atoms' potentials in each slab's middle, and followed to the interface along any field there.", "check_against_measurements": {"summary": "The valence offsets were compared with published measurements on 103 pairs, whatever face was measured, and the conduction offsets on 40, many of them derived from measured gaps. They were 0.91 and 0.93 eV off (root mean square). Half of the valence offsets were within 0.38 eV, but 19 missed by over 1 eV, and the worst by 3.9 eV. Sorted afterwards, those with a face that is said to be made neutral by a partly filled plane, or with a warning of a field, did no better than predicting no change, and those with a gap of over 6 eV were about 1.2 eV off. The work and the dipole are unchecked. About a fifth of the library was added after this comparison: most of its magnets, ordered alloys and semimetals, every crystal of over 24 atoms, and those with Pr, Nd or a noble gas.", "properties": {"valence offset": {"bar": "missed, with a mean error in a change of 0.92 eV, against a bar of 0.35 and 1.76 for predicting no change", "least_change_taken_as_resolved": "0.95 eV"}, "conduction offset": {"bar": "missed, with a mean error in a change of 0.70 eV, against a bar of 0.35 and 1.42 for predicting no change", "least_change_taken_as_resolved": "0.95 eV"}}}, "warnings": ["Under this face, InGaAs₂'s ordered cell has planes with unlike shares of In and Ga, where a random alloy's are alike. So its bare levels and the values belong to this ordering and ending, and needn't be the alloy's.", "InGaAs₂ is a small ordered cell, which stands for a crystal whose mixed atoms are usually disordered. Its gap and band edges may differ from a random one's by a few tenths of an eV.", "Nothing tests how far the two crystals would react in time, or whether this interface could be grown. Other faces, endings or oxygen contents can give very different values."], "caution": "Some of these results are doubtful; see the notes after them.", "substrate": {"formula": "InGaAs2", "space_group": "P-4m2", "lattice_lengths_A": [4.129, 4.129, 5.929], "face": "(100)", "cells_in_the_ending": 1, "outer_planes_before_relaxing": "GaAs, InAs at 2.1 Å", "on_the_relaxed_bare_face": "each element's outermost atom lies at a depth of 0.0 Å for As, 0.8 Å for Ga and 2.2 Å for In", "hse06_gap_eV": 0.56, "r2scan_rvv10_gap_without_spin_orbit_coupling_eV": 0.33, "spin_orbit_coupling_included": true, "bare_ionisation_energy_eV": 5.18, "bare_electron_affinity_eV": 4.62}, "film": {"formula": "K3As", "space_group": "P6_3/mmc", "lattice_lengths_A": [5.755, 5.755, 10.17], "face": "(10-10)", "cells_in_the_ending": 1, "outer_planes_before_relaxing": "K, K₂As at 1.7 Å (the cut goes through a plane of K₂, and leaves it partly filled, with K)", "on_the_relaxed_bare_face": "each element's outermost atom lies at a depth of 0.0 Å for K and 1.7 Å for As", "note": "The lattice lengths are the unstrained crystal's, and the bare levels the strained film's.", "hse06_gap_eV": 0.73, "r2scan_rvv10_gap_without_spin_orbit_coupling_eV": 0.5, "spin_orbit_coupling_included": true, "bare_ionisation_energy_eV": 2.57, "bare_electron_affinity_eV": 1.84}, "fit": "2 cells of K₃As(10-10) on 5 of InGaAs₂(100), with [1-210] along [001], in 122.4 Å² and 200 atoms; the film is strained by +3.0% and +1.5% in the plane and −1.2% along its normal", "values": {"valence_offset_eV": 0.11, "conduction_offset_eV": 0.28, "work_of_separation_J_per_m2": 0.69, "shortest_distance_across_A": 2.4, "interface_dipole_eV": -2.5, "alignment": "between types I and II, as the two valence edges are nearly level"}, "standard_errors": {"valence_offset_eV": 0.2, "conduction_offset_eV": 0.2, "interface_dipole_eV": 0.2}, "definitions": {"valence_offset_eV": "The film's valence edge less the substrate's.", "conduction_offset_eV": "The film's conduction edge less the substrate's.", "work_of_separation_J_per_m2": "The energy to part the interface into two relaxed slabs, with the film still strained.", "shortest_distance_across_A": "The shortest distance between an atom of the substrate and one of the film.", "interface_dipole_eV": "How far joining raises the film's levels against the substrate's, from where a common vacuum level puts them.", "standard_errors": "Rough allowances for tied endings, a field in a slab, charge in r²SCAN's bands or a semimetal's gap on the k-mesh. They aren't statistical, and leave out the method's own error."}, "search": ["the learned potential PET-MAD, with D3's dispersion, relaxed 32 placings of 2 pairs of endings, and has a work of separation of 0.69 J/m² for this one", "InGaAs₂ ends, before relaxing and in one cell of its face, in GaAs, InAs at 2.1 Å", "K₃As ends, before relaxing and in one cell of its face, in K, K₂As at 1.7 Å (the cut goes through a plane of K₂, and leaves it partly filled, with K)", "InGaAs₂'s indices are on its ordered cell's axes, and its (100) is the (110) face of its parent zincblende"], "other_endings": ["in the same DFT with InGaAs₂ ending in InAs, GaAs at 2.1 Å, which ranks 0.07 J/m² behind: valence offset +0.29 eV, conduction offset +0.46 eV, dipole −2.08 eV and work of separation 0.62 J/m², with a bare ionisation energy of 4.94 eV for InGaAs₂ and As–In nearest across (its joined cell's furthest atom, of K, moved 3.40 Å; less sure, for charge in r²SCAN's own bands and a rearranged joined cell)"], "bonding": "shortest distance across 2.40 Å (As–As, the film's atom first); contacts within 1.17 times their covalent radii and 0.7 Å of both atoms' shortest: As–As 0.8 per nm² at 2.40 Å, As–Ga 0.8 per nm² at 2.44 Å, K–As 9.8 per nm² at 3.03–3.73 Å, K–Ga 4.1 per nm² at 3.12–3.53 Å, K–In 0.8 per nm² at 3.59 Å", "structure": {"cell_A": [[0.0, 5.929, 0.0], [-20.643, 0.0, 0.0], [0.0, 0.0, 64.0]], "symbols": "In As Ga As In As Ga As In As Ga As In As Ga As In As Ga As In As Ga As In As Ga As In As Ga As In As Ga As In As Ga As In As Ga As In As Ga As In As Ga As In As Ga As In As Ga As In As Ga As In As Ga As In As Ga As In As Ga As In As Ga As In As Ga As In As Ga As In As Ga As In As Ga As In As Ga As In As Ga As In As Ga As In As Ga As In As Ga As In As Ga As K K K As K K As K K K K As K K As K K K K As K K As K K K K As K K As K K K K As K K As K K K K As K K As K K K K As K K As K K K K As K K As K K K K As K K As K K K K As K K As K", "substrate_atoms": 120, "positions_from_the_learned_potential_A": [[-16.52, 5.51, 8.24], [-14.46, 4.1, 7.6], [-14.45, 2.98, 9.8], [-16.51, 1.6, 9.85], [-16.51, 5.92, 11.94], [-14.45, 4.31, 11.92], [-14.45, 2.96, 13.99], [-16.51, 1.6, 13.99], [-16.51, 0.0, 16.06], [-14.45, 4.33, 16.06], [-14.45, 2.96, 18.12], [-16.51, 1.6, 18.12], [-16.51, 0.0, 20.18], [-14.45, 4.33, 20.18], [-14.45, 2.96, 22.25], [-16.51, 1.6, 22.25], [-16.51, 0.0, 24.31], [-14.45, 4.33, 24.31], [-14.45, 2.91, 26.28], [-16.55, 1.63, 26.3], [-16.24, 0.25, 28.45], [-14.54, 4.15, 28.37], [-14.89, 2.16, 29.84], [-16.64, 2.09, 31.63], [-12.39, 5.51, 8.24], [-10.33, 4.1, 7.6], [-10.32, 2.98, 9.8], [-12.39, 1.6, 9.85], [-12.38, 5.92, 11.94], [-10.32, 4.31, 11.92], [-10.32, 2.96, 13.99], [-12.39, 1.6, 13.99], [-12.39, 0.0, 16.06], [-10.32, 4.33, 16.06], [-10.32, 2.96, 18.12], [-12.39, 1.6, 18.12], [-12.39, 0.0, 20.18], [-10.32, 4.33, 20.18], [-10.32, 2.96, 22.25], [-12.39, 1.6, 22.25], [-12.39, 0.0, 24.31], [-10.32, 4.33, 24.31], [-10.33, 2.89, 26.31], [-12.41, 1.52, 26.42], [-12.49, 5.8, 28.48], [-10.35, 4.3, 28.35], [-10.55, 2.43, 29.85], [-12.6, 1.41, 30.7], [-8.26, 5.51, 8.24], [-6.2, 4.1, 7.6], [-6.19, 2.98, 9.8], [-8.26, 1.6, 9.85], [-8.26, 5.92, 11.94], [-6.19, 4.31, 11.92], [-6.19, 2.96, 13.99], [-8.26, 1.6, 13.99], [-8.26, 0.0, 16.06], [-6.19, 4.33, 16.06], [-6.19, 2.96, 18.12], [-8.26, 1.6, 18.12], [-8.26, 0.0, 20.18], [-6.19, 4.33, 20.18], [-6.19, 2.96, 22.25], [-8.26, 1.6, 22.25], [-8.26, 0.0, 24.31], [-6.19, 4.33, 24.31], [-6.2, 2.99, 26.46], [-8.25, 1.55, 26.45], [-8.26, 0.0, 28.6], [-6.2, 4.29, 28.69], [-6.31, 2.84, 30.86], [-8.57, 1.48, 30.79], [-4.13, 5.51, 8.24], [-2.07, 4.1, 7.6], [-2.06, 2.98, 9.8], [-4.13, 1.6, 9.85], [-4.13, 5.92, 11.94], [-2.06, 4.31, 11.92], [-2.06, 2.96, 13.99], [-4.13, 1.6, 13.99], [-4.13, 0.0, 16.06], [-2.06, 4.33, 16.06], [-2.06, 2.96, 18.12], [-4.13, 1.6, 18.12], [-4.13, 0.0, 20.18], [-2.06, 4.33, 20.18], [-2.06, 2.96, 22.25], [-4.13, 1.6, 22.25], [-4.13, 0.0, 24.31], [-2.06, 4.33, 24.31], [-2.07, 2.96, 26.34], [-4.14, 1.58, 26.45], [-4.17, 0.07, 28.61], [-2.02, 4.44, 28.36], [-1.98, 2.59, 29.88], [-3.94, 1.61, 30.79], [-0.01, 5.51, 8.24], [-18.58, 4.1, 7.6], [-18.58, 2.98, 9.8], [-20.64, 1.6, 9.85], [-20.64, 5.92, 11.94], [-18.58, 4.31, 11.92], [-18.58, 2.96, 13.99], [0.0, 1.6, 13.99], [0.0, 0.0, 16.06], [-18.58, 4.33, 16.06], [-18.58, 2.96, 18.12], [0.0, 1.6, 18.12], [0.0, 0.0, 20.18], [-18.58, 4.33, 20.18], [-18.58, 2.96, 22.25], [0.0, 1.6, 22.25], [0.0, 0.0, 24.31], [-18.58, 4.33, 24.31], [-18.57, 3.04, 26.38], [-20.61, 1.62, 26.42], [-20.53, 0.07, 28.53], [-18.38, 4.5, 28.46], [-18.47, 2.82, 30.2], [-20.55, 1.65, 30.77], [-11.4, 3.14, 56.4], [-14.74, 0.16, 54.78], [-18.42, 0.17, 54.78], [-11.42, 0.17, 54.64], [-13.16, 3.13, 53.05], [-9.67, 3.13, 53.03], [-16.58, 3.12, 53.15], [-11.42, 0.17, 51.38], [-16.58, 0.15, 51.47], [-14.83, 3.11, 49.8], [-18.32, 3.14, 49.8], [-11.41, 3.13, 49.85], [-13.16, 0.17, 48.16], [-9.67, 0.15, 48.16], [-16.57, 0.16, 48.11], [-11.42, 3.13, 46.54], [-16.58, 3.12, 46.5], [-14.83, 0.14, 44.87], [-18.32, 0.17, 44.87], [-11.41, 0.16, 44.93], [-13.16, 3.13, 43.24], [-9.67, 3.12, 43.24], [-16.57, 3.13, 43.19], [-11.42, 0.16, 41.62], [-16.58, 0.16, 41.58], [-14.83, 3.11, 39.95], [-18.32, 3.14, 39.95], [-11.41, 3.13, 40.0], [-13.16, 0.17, 38.32], [-9.67, 0.15, 38.32], [-16.57, 0.16, 38.27], [-11.27, 3.09, 36.66], [-17.17, 3.08, 36.79], [-15.13, 0.08, 35.29], [-18.51, 0.21, 33.75], [-11.69, 0.04, 35.22], [-13.13, 2.67, 33.75], [-10.6, 5.09, 32.16], [-16.7, 3.3, 33.75], [-15.06, 5.1, 31.53], [-1.08, 3.14, 56.4], [-4.42, 0.16, 54.78], [-8.1, 0.17, 54.78], [-1.1, 0.17, 54.64], [-2.84, 3.13, 53.05], [-19.99, 3.13, 53.03], [-6.26, 3.12, 53.15], [-1.1, 0.17, 51.38], [-6.26, 0.15, 51.47], [-4.51, 3.11, 49.8], [-8.0, 3.14, 49.8], [-1.09, 3.13, 49.85], [-2.84, 0.17, 48.16], [-19.99, 0.15, 48.16], [-6.25, 0.16, 48.11], [-1.1, 3.13, 46.54], [-6.26, 3.12, 46.5], [-4.51, 0.14, 44.87], [-8.0, 0.17, 44.87], [-1.09, 0.16, 44.93], [-2.84, 3.13, 43.24], [-19.99, 3.12, 43.24], [-6.25, 3.13, 43.19], [-1.1, 0.16, 41.62], [-6.26, 0.16, 41.58], [-4.51, 3.11, 39.95], [-8.0, 3.14, 39.95], [-1.09, 3.13, 40.0], [-2.84, 0.17, 38.32], [-19.99, 0.15, 38.32], [-6.25, 0.16, 38.27], [-1.58, 3.13, 36.72], [-6.34, 3.32, 36.49], [-4.25, 0.61, 34.68], [-8.45, 0.64, 34.54], [-0.99, 0.09, 35.25], [-1.9, 5.3, 32.1], [-20.4, 2.95, 33.9], [-6.35, 3.17, 33.31], [-6.2, 5.83, 31.86]], "relaxed_positions_A": [[-16.52, 5.51, 8.24], [-14.46, 4.1, 7.6], [-14.45, 2.98, 9.8], [-16.51, 1.6, 9.85], [-16.51, 5.92, 11.94], [-14.45, 4.31, 11.92], [-14.45, 2.96, 13.99], [-16.51, 1.6, 13.99], [-16.51, 0.0, 16.06], [-14.45, 4.33, 16.06], [-14.45, 2.96, 18.12], [-16.51, 1.6, 18.12], [-16.51, 0.0, 20.18], [-14.45, 4.33, 20.18], [-14.45, 2.96, 22.25], [-16.51, 1.6, 22.25], [-16.51, 0.0, 24.31], [-14.45, 4.33, 24.31], [-14.49, 2.96, 26.33], [-16.54, 1.61, 26.31], [-16.5, 0.35, 28.6], [-14.64, 4.29, 28.39], [-14.82, 2.25, 29.86], [-16.52, 2.04, 31.71], [-12.39, 5.51, 8.24], [-10.33, 4.1, 7.6], [-10.32, 2.98, 9.8], [-12.39, 1.6, 9.85], [-12.38, 5.92, 11.94], [-10.32, 4.31, 11.92], [-10.32, 2.96, 13.99], [-12.39, 1.6, 13.99], [-12.39, 0.0, 16.06], [-10.32, 4.33, 16.06], [-10.32, 2.96, 18.12], [-12.39, 1.6, 18.12], [-12.39, 0.0, 20.18], [-10.32, 4.33, 20.18], [-10.32, 2.96, 22.25], [-12.39, 1.6, 22.25], [-12.39, 0.0, 24.31], [-10.32, 4.33, 24.31], [-10.34, 2.9, 26.31], [-12.43, 1.57, 26.41], [-12.52, 5.82, 28.46], [-10.36, 4.33, 28.33], [-10.5, 2.43, 29.81], [-12.55, 1.46, 30.67], [-8.26, 5.51, 8.24], [-6.2, 4.1, 7.6], [-6.19, 2.98, 9.8], [-8.26, 1.6, 9.85], [-8.26, 5.92, 11.94], [-6.19, 4.31, 11.92], [-6.19, 2.96, 13.99], [-8.26, 1.6, 13.99], [-8.26, 0.0, 16.06], [-6.19, 4.33, 16.06], [-6.19, 2.96, 18.12], [-8.26, 1.6, 18.12], [-8.26, 0.0, 20.18], [-6.19, 4.33, 20.18], [-6.19, 2.96, 22.25], [-8.26, 1.6, 22.25], [-8.26, 0.0, 24.31], [-6.19, 4.33, 24.31], [-6.19, 2.99, 26.46], [-8.24, 1.56, 26.44], [-8.26, 0.0, 28.58], [-6.2, 4.28, 28.68], [-6.25, 2.83, 30.84], [-8.51, 1.51, 30.77], [-4.13, 5.51, 8.24], [-2.07, 4.1, 7.6], [-2.06, 2.98, 9.8], [-4.13, 1.6, 9.85], [-4.13, 5.92, 11.94], [-2.06, 4.31, 11.92], [-2.06, 2.96, 13.99], [-4.13, 1.6, 13.99], [-4.13, 0.0, 16.06], [-2.06, 4.33, 16.06], [-2.06, 2.96, 18.12], [-4.13, 1.6, 18.12], [-4.13, 0.0, 20.18], [-2.06, 4.33, 20.18], [-2.06, 2.96, 22.25], [-4.13, 1.6, 22.25], [-4.13, 0.0, 24.31], [-2.06, 4.33, 24.31], [-2.05, 2.91, 26.33], [-4.14, 1.57, 26.44], [-4.14, 0.03, 28.6], [-2.02, 4.37, 28.35], [-1.91, 2.49, 29.87], [-3.94, 1.58, 30.77], [-0.01, 5.51, 8.24], [-18.58, 4.1, 7.6], [-18.58, 2.98, 9.8], [-20.64, 1.6, 9.85], [-20.64, 5.92, 11.94], [-18.58, 4.31, 11.92], [-18.58, 2.96, 13.99], [0.0, 1.6, 13.99], [0.0, 0.0, 16.06], [-18.58, 4.33, 16.06], [-18.58, 2.96, 18.12], [0.0, 1.6, 18.12], [0.0, 0.0, 20.18], [-18.58, 4.33, 20.18], [-18.58, 2.96, 22.25], [0.0, 1.6, 22.25], [0.0, 0.0, 24.31], [-18.58, 4.33, 24.31], [-18.55, 3.01, 26.37], [-20.6, 1.59, 26.43], [-20.52, -0.04, 28.52], [-18.4, 4.36, 28.46], [-18.28, 2.42, 30.0], [-20.5, 1.51, 30.73], [-11.44, 3.12, 56.4], [-14.78, 0.15, 54.79], [-18.46, 0.16, 54.79], [-11.46, 0.16, 54.64], [-13.2, 3.12, 53.05], [-9.71, 3.11, 53.04], [-16.62, 3.1, 53.15], [-11.46, 0.15, 51.38], [-16.62, 0.14, 51.48], [-14.87, 3.09, 49.8], [-18.36, 3.12, 49.8], [-11.45, 3.11, 49.85], [-13.2, 0.15, 48.17], [-9.71, 0.14, 48.17], [-16.61, 0.14, 48.12], [-11.46, 3.11, 46.54], [-16.62, 3.11, 46.5], [-14.87, 0.13, 44.88], [-18.36, 0.16, 44.88], [-11.45, 0.15, 44.93], [-13.2, 3.12, 43.24], [-9.71, 3.1, 43.24], [-16.61, 3.11, 43.19], [-11.46, 0.15, 41.62], [-16.62, 0.14, 41.58], [-14.87, 3.09, 39.96], [-18.36, 3.12, 39.96], [-11.45, 3.11, 40.01], [-13.2, 0.15, 38.32], [-9.71, 0.14, 38.32], [-16.61, 0.14, 38.27], [-11.31, 3.04, 36.68], [-17.22, 3.08, 36.79], [-15.21, 0.1, 35.27], [-18.53, 0.15, 33.6], [-11.76, -0.03, 35.19], [-13.11, 2.65, 33.74], [-10.55, 5.08, 32.1], [-16.65, 3.28, 33.76], [-14.92, 5.11, 31.6], [-1.12, 3.12, 56.4], [-4.46, 0.15, 54.79], [-8.14, 0.16, 54.79], [-1.14, 0.16, 54.64], [-2.88, 3.12, 53.05], [-20.03, 3.11, 53.04], [-6.3, 3.1, 53.15], [-1.14, 0.15, 51.38], [-6.3, 0.14, 51.48], [-4.55, 3.09, 49.8], [-8.04, 3.12, 49.8], [-1.13, 3.11, 49.85], [-2.88, 0.15, 48.17], [-20.03, 0.14, 48.17], [-6.29, 0.14, 48.12], [-1.14, 3.11, 46.54], [-6.3, 3.11, 46.5], [-4.55, 0.13, 44.88], [-8.04, 0.16, 44.88], [-1.13, 0.15, 44.93], [-2.88, 3.12, 43.24], [-20.03, 3.1, 43.24], [-6.29, 3.11, 43.19], [-1.14, 0.15, 41.62], [-6.3, 0.14, 41.58], [-4.55, 3.09, 39.96], [-8.04, 3.12, 39.96], [-1.13, 3.11, 40.01], [-2.88, 0.15, 38.32], [-20.03, 0.14, 38.32], [-6.29, 0.14, 38.27], [-1.48, 3.09, 36.71], [-6.36, 3.3, 36.48], [-4.25, 0.55, 34.74], [-8.49, 0.67, 34.58], [-0.95, 0.05, 35.23], [-1.97, 5.23, 32.08], [-20.4, 2.91, 33.81], [-6.29, 3.1, 33.27], [-6.2, 5.81, 31.87]], "largest_force_eV_per_A": 0.035}, "notes_on_the_results": {"warnings": ["K₃As's bare levels, and so the dipole, are those of its partly filled plane, and may be far from a real surface's. So may the line-up, where the crystals hardly bond.", "In r²SCAN's narrower gaps the two crystals' bands overlap, so charge that passes between them may make the offsets too small.", "The joined cell has rearranged, moving an atom of As in InGaAs₂ by 1.3 Å and an atom of K in K₃As by 2.7 Å, and another search could end elsewhere."]}, "run_times": ["structure search with the learned potential PET-MAD and D3 (200 atoms): 502 s on 16 vCPUs (AMD EPYC).", "r²SCAN+rVV10 potentials and edges of a bulk crystal in our DFT code, 2 runs (4 to 8 atoms): 5 to 6 s each on 16 vCPUs (AMD EPYC).", "HSE06 band edges of a bulk crystal in our DFT code, 2 runs (4 to 8 atoms): 7 to 9 s each on 16 vCPUs (AMD EPYC).", "r²SCAN+rVV10 relaxation of a slab in our DFT code, 2 runs (200 atoms): 709 to 3,211 s each on 60 vCPUs (Intel Xeon).", "r²SCAN+rVV10 single point of a slab in our DFT code, 2 runs (200 atoms): 347 to 913 s each on 60 vCPUs (Intel Xeon).", "r²SCAN+rVV10 relaxation of a slab in our DFT code, 3 runs (80 to 120 atoms): 225 to 362 s each on 16 vCPUs (AMD EPYC, Intel Xeon).", "r²SCAN+rVV10 single point of a slab in our DFT code, 3 runs (80 to 120 atoms): 144 to 300 s each on 16 vCPUs (Intel Xeon)."]}